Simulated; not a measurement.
{"material": "amorphous Al₅₀Si₂₉La₂₁ oxide", "family": "silicate, aluminate and oxynitride glasses", "design": {"Al": 50, "Mg": 0, "Sr": 0, "La": 21, "Y": 0, "Sc": 0, "Ta": 0, "Ti": 0, "nitrogen": 0}, "nominal_atomic_percent": {"Al": 18.9, "Si": 10.96, "La": 7.94, "O": 62.19}, "method": "One small cell of this glass, which a learned potential quenched from the melt. r²SCAN in the DFT code relaxed the atoms without spin, in a cell whose volume the potential had set, and HSE06 was run on the result. A gap lies between a cell's highest filled and lowest empty levels at Γ, so tail and defect states count. The formation energy is from the elements' crystals and O₂ and N₂ molecules, with no correction. The quench is many orders of magnitude faster than any real melt's, and the glass has no hydrogen or pores, so a deposited film may be denser or lighter. This composition may crystallise or unmix when it is really melted.", "check_against_measurements": "None of these values has been checked against measurements.", "atoms_in_the_cell": {"Al": 16, "La": 6, "O": 51, "Si": 9}, "shows_crystalline_order": false, "formation_energy_ev_per_atom": -3.198, "r2scan_gap_ev": 4.707, "hse06_gap_ev": 5.826, "relaxation": {"converged": true, "steps": 7, "energy_change_ev": -0.098, "largest_force_left_ev_per_angstrom": 0.026}, "structure_from_the_learned_potential": {"cubic_cell_side_angstrom": 10.323, "positions_angstrom": {"Al": [[2.638, 6.528, 6.377], [6.027, 2.943, 3.59], [3.624, 5.311, 4.114], [3.849, 6.875, 1.212], [1.051, 0.627, 8.81], [2.794, 9.161, 2.345], [8.969, 0.894, 6.999], [1.321, 3.879, 2.028], [7.825, 3.502, 6.041], [6.585, 5.658, 9.453], [5.706, 10.082, 4.106], [1.486, 6.715, 3.355], [4.094, 2.345, 5.312], [6.844, 0.937, 1.517], [4.66, 9.896, 10.176], [6.172, 6.079, 2.314]], "La": [[8.98, 3.102, 9.689], [1.14, 6.033, 9.434], [4.707, 3.662, 0.339], [8.436, 9.28, 9.982], [8.918, 4.484, 3.216], [9.817, 0.608, 3.065]], "O": [[2.599, 6.875, 4.686], [4.339, 3.639, 4.12], [1.12, 1.66, 10.197], [0.158, 4.636, 0.903], [1.478, 9.365, 3.964], [2.196, 7.531, 1.988], [2.009, 5.004, 3.197], [5.768, 2.222, 1.97], [6.338, 10.294, 0.12], [7.111, 7.4, 9.021], [8.073, 7.245, 6.473], [9.668, 7.517, 8.724], [1.779, 9.387, 8.88], [3.999, 5.441, 6.038], [4.506, 6.282, 2.867], [0.287, 4.026, 8.21], [8.044, 9.827, 6.723], [6.974, 4.099, 10.317], [1.351, 3.41, 5.813], [4.066, 8.724, 1.058], [8.775, 8.74, 4.416], [5.611, 6.246, 0.636], [7.621, 6.948, 2.703], [7.68, 2.792, 4.407], [10.234, 1.114, 5.711], [6.219, 8.801, 5.168], [2.879, 9.263, 6.344], [3.939, 9.62, 3.787], [5.202, 4.998, 8.468], [9.384, 8.805, 1.838], [1.069, 5.878, 6.74], [10.069, 6.712, 3.409], [0.185, 2.817, 2.894], [4.415, 9.396, 8.541], [8.16, 5.296, 8.39], [2.59, 1.238, 5.093], [6.951, 10.241, 2.912], [1.808, 1.452, 7.525], [1.972, 0.301, 1.86], [3.787, 1.127, 0.07], [2.674, 2.901, 1.518], [3.055, 5.583, 0.287], [4.297, 3.004, 6.899], [8.173, 2.392, 7.329], [6.407, 4.461, 6.154], [9.31, 4.466, 5.76], [6.613, 4.52, 2.881], [5.38, 1.405, 4.65], [8.516, 1.28, 1.049], [2.896, 7.27, 7.926], [9.64, 0.562, 8.597]], "Si": [[3.024, 8.894, 7.962], [2.698, 9.846, 4.869], [7.713, 8.644, 5.703], [8.339, 6.864, 8.032], [5.015, 4.467, 6.938], [0.355, 4.444, 6.648], [2.392, 1.454, 0.835], [1.328, 1.828, 6.077], [8.921, 7.836, 3.049]]}}, "structure_relaxed_by_dft": {"cubic_cell_side_angstrom": 10.323, "positions_angstrom": {"Al": [[2.682, 6.526, 6.373], [6.037, 2.958, 3.599], [3.634, 5.324, 4.105], [3.858, 6.879, 1.21], [1.034, 0.581, 8.828], [2.796, 9.174, 2.339], [8.969, 0.864, 7.013], [1.312, 3.902, 2.026], [7.855, 3.448, 6.022], [6.583, 5.662, 9.441], [5.711, 10.086, 4.135], [1.501, 6.773, 3.37], [4.074, 2.348, 5.295], [6.817, 0.958, 1.535], [4.662, 9.923, 10.156], [6.184, 6.076, 2.309]], "La": [[8.967, 3.108, 9.678], [1.148, 6.029, 9.442], [4.71, 3.65, 0.3], [8.407, 9.274, 10.017], [8.931, 4.541, 3.246], [9.712, 0.69, 3.098]], "O": [[2.638, 6.897, 4.687], [4.326, 3.641, 4.1], [1.073, 1.626, 10.209], [0.151, 4.653, 0.893], [1.495, 9.3, 3.952], [2.21, 7.541, 1.974], [2.001, 5.045, 3.196], [5.754, 2.249, 1.978], [6.329, 0.021, 0.119], [7.098, 7.413, 9.041], [8.04, 7.235, 6.493], [9.643, 7.531, 8.736], [1.807, 9.358, 8.899], [4.03, 5.434, 6.015], [4.524, 6.296, 2.868], [0.31, 4.027, 8.218], [8.009, 9.831, 6.701], [6.971, 4.099, 10.316], [1.37, 3.38, 5.83], [4.086, 8.747, 1.057], [8.726, 8.723, 4.413], [5.612, 6.235, 0.633], [7.659, 6.951, 2.628], [7.733, 2.745, 4.366], [10.222, 1.101, 5.718], [6.188, 8.765, 5.167], [2.88, 9.271, 6.351], [3.943, 9.633, 3.792], [5.22, 4.979, 8.436], [9.39, 8.856, 1.857], [1.115, 5.857, 6.716], [10.086, 6.756, 3.396], [0.178, 2.839, 2.899], [4.435, 9.399, 8.53], [8.143, 5.302, 8.4], [2.574, 1.218, 5.092], [6.934, 10.257, 2.925], [1.784, 1.41, 7.539], [1.984, 0.322, 1.881], [3.752, 1.13, 0.042], [2.647, 2.927, 1.471], [3.066, 5.583, 0.289], [4.27, 3.003, 6.887], [8.195, 2.375, 7.338], [6.41, 4.374, 6.106], [9.332, 4.442, 5.777], [6.634, 4.535, 2.915], [5.398, 1.421, 4.678], [8.498, 1.301, 1.096], [2.94, 7.267, 7.919], [9.622, 0.505, 8.613]], "Si": [[3.047, 8.886, 7.965], [2.695, 9.82, 4.863], [7.686, 8.621, 5.711], [8.322, 6.87, 8.056], [5.032, 4.443, 6.915], [0.383, 4.428, 6.654], [2.37, 1.465, 0.828], [1.318, 1.794, 6.093], [8.928, 7.859, 3.039]]}}, "run_times": ["a learned potential's quench at 7 K/ps in LAMMPS, 4 melts to a run, 4 runs (402 atoms): 4,050 to 4,095 s each on 4 vCPUs (AMD EPYC).", "a learned potential's quench of 6 small cells in LAMMPS (82 atoms): 236 s on 4 vCPUs (AMD EPYC).", "r²SCAN relaxation, 6 runs (82 atoms): 30 to 54 s each on 16 vCPUs (Intel Xeon).", "r²SCAN single point, 6 runs (82 atoms): 5 to 12 s each on 16 vCPUs (AMD EPYC, Intel Xeon).", "HSE06 single point, 6 runs (82 atoms): 12 to 36 s each on 16 vCPUs (AMD EPYC, Intel Xeon)."]}